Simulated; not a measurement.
{"material": "F-43m BeTe(110) on P-3m1 CaMg₂N₂(10-11)", "family": "junctions of semiconductors and insulators", "design": {"substrate": "CaMg2N2", "film": "BeTe", "fit": 1}, "method": "One abrupt interface between two stoichiometric slabs in vacuum, at 0 K, with the film strained to the substrate. Indices are on the axes of each space group's standard setting. Each crystal was relaxed beforehand in r²SCAN+rVV10 in VASP. The learned potential PET-MAD ranked its faces and endings, and with D3 chose the arrangement, and but for magnetic metals and some other magnets set the film's thinning and inner displacements and each slab's far face, which DFT holds as they are. r²SCAN+rVV10 in our DFT code (PAW, 480 eV, dipole correction) relaxed up to 6 Å on each side of the interface, and the same atoms of each slab alone, for up to three pairs of endings. The values are those of the pair with the highest work of separation less the cost of its two cuts, which is the potential's less what the bare slabs gain in DFT. Band edges are those of the unstrained bulk crystals in HSE06, plus any spin–orbit shift from r²SCAN in VASP, lined up by the atoms' potentials in each slab's middle, and followed to the interface along any field there.", "check_against_measurements": {"summary": "The valence offsets were compared with published measurements on 103 pairs, whatever face was measured, and the conduction offsets on 40, many of them derived from measured gaps. They were 0.91 and 0.93 eV off (root mean square). Half of the valence offsets were within 0.38 eV, but 19 missed by over 1 eV, and the worst by 3.9 eV. Sorted afterwards, those with a face that is said to be made neutral by a partly filled plane, or with a warning of a field, did no better than predicting no change, and those with a gap of over 6 eV were about 1.2 eV off. The work and the dipole are unchecked. About a fifth of the library was added after this comparison: most of its magnets, ordered alloys and semimetals, every crystal of over 24 atoms, and those with Pr, Nd or a noble gas.", "properties": {"valence offset": {"bar": "missed, with a mean error in a change of 0.92 eV, against a bar of 0.35 and 1.76 for predicting no change", "least_change_taken_as_resolved": "0.95 eV"}, "conduction offset": {"bar": "missed, with a mean error in a change of 0.70 eV, against a bar of 0.35 and 1.42 for predicting no change", "least_change_taken_as_resolved": "0.95 eV"}}}, "known_limit": "Our DFT code often warns that a k-mesh, which is shifted off Γ, lacks the crystal's symmetry. For 107 bulk crystals with that warning, the HSE06 gaps were within 0.1 eV of VASP's. Its effect on the slabs is untested.", "warnings": ["Nothing tests how far the two crystals would react in time, or whether this interface could be grown. Other faces, endings or oxygen contents can give very different values."], "caution": "Some of these results are doubtful; see the notes after them.", "substrate": {"formula": "CaMg2N2", "space_group": "P-3m1", "lattice_lengths_A": [3.523, 3.523, 6.041], "face": "(10-11)", "cells_in_the_ending": 1, "outer_planes_before_relaxing": "Mg, CaN at 0.7 Å, N at 1.0 Å, Mg at 1.7 Å", "on_the_relaxed_bare_face": "each element's outermost atom lies at a depth of 0.0 Å for Mg, 0.5 Å for N and 0.6 Å for Ca", "hse06_gap_eV": 3.31, "r2scan_rvv10_gap_without_spin_orbit_coupling_eV": 2.78, "spin_orbit_coupling_included": false, "bare_ionisation_energy_eV": 3.79, "bare_electron_affinity_eV": 0.49}, "film": {"formula": "BeTe", "space_group": "F-43m", "lattice_lengths_A": [5.645, 5.645, 5.645], "face": "(110)", "cells_in_the_ending": 1, "outer_planes_before_relaxing": "BeTe, BeTe at 2.0 Å", "on_the_relaxed_bare_face": "each element's outermost atom lies at a depth of 0.0 Å for Te and 0.6 Å for Be", "note": "The lattice lengths are the unstrained crystal's, and the bare levels the strained film's.", "hse06_gap_eV": 2.38, "r2scan_rvv10_gap_without_spin_orbit_coupling_eV": 2.3, "spin_orbit_coupling_included": true, "bare_ionisation_energy_eV": 5.56, "bare_electron_affinity_eV": 3.18}, "fit": "5 cells of BeTe(110) on 5 of CaMg₂N₂(10-11), with [1-12] along [2-1-1-3], in 119.2 Å² and 275 atoms; the film is strained by +4.8% and +1.0% in the plane and −1.1% along its normal", "values": {"valence_offset_eV": -0.67, "conduction_offset_eV": -1.6, "work_of_separation_J_per_m2": 0.54, "shortest_distance_across_A": 1.55, "interface_dipole_eV": 1.1, "alignment": "staggered (type II), with the lower conduction edge in BeTe and the higher valence edge in CaMg₂N₂"}, "standard_errors": {}, "definitions": {"valence_offset_eV": "The film's valence edge less the substrate's.", "conduction_offset_eV": "The film's conduction edge less the substrate's.", "work_of_separation_J_per_m2": "The energy to part the interface into two relaxed slabs, with the film still strained.", "shortest_distance_across_A": "The shortest distance between an atom of the substrate and one of the film.", "interface_dipole_eV": "How far joining raises the film's levels against the substrate's, from where a common vacuum level puts them."}, "search": ["the learned potential PET-MAD, with D3's dispersion, relaxed 32 placings, and has a work of separation of 0.68 J/m² for this one", "CaMg₂N₂ ends, before relaxing and in one cell of its face, in Mg, CaN at 0.7 Å, N at 1.0 Å, Mg at 1.7 Å", "BeTe ends, before relaxing and in one cell of its face, in BeTe, BeTe at 2.0 Å"], "other_endings": [], "bonding": "shortest distance across 1.55 Å (Be–N, the film's atom first); contacts within 1.17 times their covalent radii and 0.7 Å of both atoms' shortest: Be–N 0.8 per nm² at 1.55 Å, Te–Mg 2.5 per nm² at 2.90–3.23 Å, Te–Ca 2.5 per nm² at 3.17–3.64 Å", "structure": {"cell_A": [[1.762, 6.768, 0.0], [-15.854, 6.768, 0.0], [0.0, 0.0, 51.84]], "symbols": "Mg N Ca N Mg Mg N Ca N Mg Mg N Ca N Mg Mg N Ca N Mg Mg N Ca N Mg Mg N Ca N Mg Mg N Ca N Mg Mg N Ca N Mg Mg N Ca N Mg Mg N Ca N Mg Mg N Ca N Mg Mg N Ca N Mg Mg N Ca N Mg Mg N Ca N Mg Mg N Ca N Mg Mg N Ca N Mg Mg N Ca N Mg Mg N Ca N Mg Mg N Ca N Mg Mg N Ca N Mg Mg N Ca N Mg Mg N Ca N Mg Mg N Ca N Mg Mg N Ca N Mg Mg N Ca N Mg Mg N Ca N Mg Mg N Ca N Mg Mg N Ca N Mg Mg N Ca N Mg Mg N Ca N Mg Mg N Ca N Mg Mg N Ca N Mg Mg N Ca N Mg Mg N Ca N Mg Mg N Ca N Mg Be Te Be Te Be Te Be Te Be Te Be Te Be Te Be Te Be Te Be Te Be Te Be Te Be Te Be Te Be Te Be Te Be Te Be Te Be Te Be Te Be Te Be Te Be Te Be Te Be Te Be Te Be Te Be Te Be Te Be Te Be Te Be Te Be Te Be Te Be Te Be Te Be Te Be Te Be Te Be Te Be Te Be Te Be Te Be Te Be Te Be Te Be Te Be Te Be Te Be Te", "substrate_atoms": 175, "positions_from_the_learned_potential_A": [[-12.33, 9.11, 6.81], [-10.57, 10.07, 7.34], [-12.33, 12.12, 7.45], [-12.33, 7.15, 7.78], [-10.57, 8.09, 8.44], [-10.57, 10.56, 9.39], [-12.33, 11.51, 10.06], [-12.33, 6.64, 10.26], [-10.57, 8.55, 10.47], [-12.33, 9.51, 11.09], [-12.33, 11.94, 12.14], [-12.33, 6.13, 12.8], [-10.57, 8.03, 12.97], [-12.33, 9.94, 13.15], [-10.57, 10.89, 13.81], [-12.33, 6.55, 14.86], [-10.57, 7.51, 15.52], [-12.33, 9.41, 15.7], [-10.57, 11.31, 15.88], [-12.33, 12.27, 16.53], [-10.57, 7.93, 17.59], [-12.33, 8.88, 18.24], [-10.57, 10.78, 18.42], [-12.33, 12.69, 18.6], [-12.33, 6.88, 19.26], [-12.35, 9.3, 20.33], [-10.57, 10.28, 20.88], [-12.32, 12.2, 21.19], [-12.35, 7.31, 21.35], [-10.57, 8.22, 21.97], [-10.51, 10.69, 22.9], [-12.27, 11.66, 23.64], [-12.15, 6.57, 24.08], [-10.51, 8.77, 23.94], [-12.15, 9.81, 24.67], [-8.81, 9.11, 6.81], [-7.05, 10.07, 7.34], [-10.57, 5.35, 7.45], [-8.81, 7.15, 7.78], [-7.05, 8.09, 8.44], [-8.81, 3.8, 9.39], [-10.57, 4.75, 10.06], [-8.81, 6.64, 10.26], [-7.05, 8.55, 10.47], [-8.81, 9.51, 11.09], [-10.57, 5.18, 12.14], [-8.81, 6.13, 12.8], [-7.05, 8.03, 12.97], [-8.81, 9.94, 13.15], [-8.81, 4.12, 13.81], [-8.81, 6.55, 14.86], [-7.05, 7.51, 15.52], [-8.81, 9.41, 15.7], [-8.81, 4.54, 15.88], [-10.57, 5.5, 16.53], [-7.05, 7.93, 17.59], [-8.81, 8.88, 18.24], [-8.81, 4.02, 18.42], [-10.57, 5.92, 18.6], [-8.81, 6.88, 19.26], [-8.81, 9.31, 20.3], [-7.04, 10.27, 20.89], [-10.54, 5.41, 21.12], [-8.8, 7.3, 21.3], [-7.03, 8.24, 21.96], [-8.77, 3.94, 22.93], [-10.54, 4.9, 23.57], [-8.75, 6.7, 23.94], [-6.99, 8.74, 23.96], [-8.75, 9.68, 24.57], [-5.29, 9.11, 6.81], [-5.29, 3.3, 7.34], [-7.04, 5.35, 7.45], [-5.29, 7.15, 7.78], [-3.53, 8.09, 8.44], [-5.28, 3.8, 9.39], [-7.05, 4.75, 10.06], [-5.29, 6.64, 10.26], [-3.52, 8.55, 10.47], [-5.29, 9.51, 11.09], [-7.05, 5.18, 12.14], [-5.28, 6.13, 12.8], [-3.52, 8.03, 12.97], [-7.05, 3.17, 13.15], [-5.28, 4.12, 13.81], [-5.28, 6.55, 14.86], [-3.52, 7.51, 15.52], [-5.28, 9.41, 15.7], [-5.28, 4.54, 15.88], [-7.05, 5.5, 16.53], [-3.52, 7.93, 17.59], [-5.28, 8.88, 18.24], [-5.28, 4.02, 18.42], [-7.05, 5.92, 18.6], [-5.28, 6.88, 19.26], [-5.28, 9.31, 20.29], [-5.28, 3.5, 20.9], [-7.04, 5.42, 21.11], [-5.27, 7.31, 21.3], [-3.52, 8.24, 22.0], [-5.31, 3.96, 22.93], [-7.05, 4.93, 23.56], [-5.32, 6.71, 23.95], [-3.53, 8.76, 24.02], [-5.27, 9.72, 24.63], [-0.0, 2.34, 6.81], [-14.09, 10.07, 7.34], [0.0, 5.35, 7.45], [-0.0, 0.38, 7.78], [-14.1, 8.09, 8.44], [-14.09, 10.56, 9.39], [0.0, 4.75, 10.06], [-14.09, 13.4, 10.26], [-14.09, 8.55, 10.47], [-0.0, 2.75, 11.09], [-0.0, 5.18, 12.14], [-14.09, 12.9, 12.8], [-14.09, 8.03, 12.97], [-0.0, 3.17, 13.15], [-14.09, 10.89, 13.81], [-14.09, 13.32, 14.86], [-14.09, 7.51, 15.52], [0.0, 2.64, 15.7], [-14.09, 11.31, 15.88], [0.0, 5.5, 16.53], [-14.09, 7.93, 17.59], [0.0, 2.12, 18.24], [-14.09, 10.78, 18.42], [-0.0, 5.92, 18.6], [0.0, 0.11, 19.26], [0.0, 2.53, 20.34], [-14.09, 10.22, 21.04], [-0.01, 5.42, 21.17], [0.0, 0.54, 21.39], [-14.09, 8.23, 22.08], [-14.09, 10.75, 23.07], [-0.02, 4.9, 23.63], [1.59, 6.66, 24.06], [-14.11, 8.89, 24.4], [-0.17, 3.11, 24.75], [-3.53, 2.34, 6.81], [-1.76, 3.3, 7.34], [-3.52, 5.35, 7.45], [-1.76, 7.15, 7.78], [-1.77, 1.32, 8.44], [-1.76, 3.8, 9.39], [-3.52, 4.75, 10.06], [-1.76, 6.64, 10.26], [-1.76, 1.79, 10.47], [-3.52, 2.75, 11.09], [-3.52, 5.18, 12.14], [-1.76, 6.13, 12.8], [-1.76, 1.27, 12.97], [-3.52, 3.17, 13.15], [-1.76, 4.12, 13.81], [-1.76, 6.55, 14.86], [0.0, 7.51, 15.52], [-3.52, 2.64, 15.7], [-1.76, 4.54, 15.88], [-3.52, 5.5, 16.53], [-1.76, 1.16, 17.59], [-3.52, 2.12, 18.24], [-1.76, 4.02, 18.42], [-3.52, 5.92, 18.6], [-1.76, 6.88, 19.26], [-3.52, 2.54, 20.3], [-1.76, 3.5, 20.91], [-3.54, 5.43, 21.13], [-1.76, 7.31, 21.32], [-1.79, 1.48, 22.03], [-1.8, 3.97, 22.93], [-3.55, 4.92, 23.57], [-1.87, 6.7, 24.03], [-1.79, 2.04, 24.05], [-3.56, 2.99, 24.6], [-7.43, 8.24, 44.42], [-5.12, 7.87, 45.03], [-4.59, 6.59, 43.01], [-8.14, 9.99, 42.96], [-7.58, 8.61, 40.98], [-5.14, 7.94, 41.0], [-4.59, 6.58, 39.03], [-8.14, 9.98, 39.03], [-7.59, 8.61, 37.06], [-5.14, 7.95, 37.06], [-4.59, 6.58, 35.08], [-8.14, 9.98, 35.08], [-7.59, 8.61, 33.11], [-5.14, 7.95, 33.11], [-4.56, 6.58, 31.18], [-8.13, 9.98, 31.17], [-7.57, 8.59, 29.26], [-5.13, 7.98, 29.18], [-4.43, 6.27, 27.72], [-8.13, 9.98, 27.32], [-11.31, 6.88, 44.42], [-9.0, 6.52, 45.03], [-8.47, 5.24, 43.01], [-12.01, 8.64, 42.96], [-11.46, 7.26, 40.98], [-9.01, 6.59, 41.0], [-8.47, 5.23, 39.03], [-12.01, 8.62, 39.03], [-11.46, 7.26, 37.06], [-9.02, 6.59, 37.06], [-8.47, 5.23, 35.08], [-12.01, 8.62, 35.08], [-11.46, 7.26, 33.11], [-9.02, 6.59, 33.11], [-8.45, 5.21, 31.2], [-12.04, 8.62, 31.15], [-11.52, 7.2, 29.26], [-9.03, 6.63, 29.24], [-8.32, 4.93, 27.82], [-11.87, 8.35, 27.15], [-13.42, 12.3, 44.42], [-11.11, 11.93, 45.03], [-10.58, 10.65, 43.01], [-0.03, 0.52, 42.96], [-13.57, 12.67, 40.98], [-11.13, 12.0, 41.0], [-10.58, 10.64, 39.03], [-0.03, 0.5, 39.03], [-13.58, 12.67, 37.06], [-11.13, 12.01, 37.06], [-10.58, 10.64, 35.08], [-0.03, 0.5, 35.08], [-13.58, 12.67, 33.11], [-11.13, 12.01, 33.11], [-10.6, 10.62, 31.18], [-0.03, 0.53, 31.13], [-13.67, 12.64, 29.19], [-11.21, 11.98, 29.18], [-10.49, 10.25, 27.74], [-0.02, 0.43, 27.14], [-1.44, 4.17, 44.42], [0.87, 3.81, 45.03], [-14.46, 9.3, 43.01], [-2.15, 5.93, 42.96], [-1.59, 4.55, 40.98], [0.85, 3.88, 41.0], [-14.46, 9.29, 39.03], [-2.15, 5.92, 39.03], [-1.6, 4.55, 37.06], [0.85, 3.89, 37.06], [-14.46, 9.29, 35.08], [-2.15, 5.92, 35.08], [-1.6, 4.55, 33.11], [0.85, 3.89, 33.11], [-14.52, 9.36, 31.06], [-2.14, 5.92, 31.14], [-1.47, 4.56, 29.2], [0.85, 3.87, 29.01], [-14.09, 8.42, 25.89], [-2.15, 5.87, 27.15], [-5.32, 2.82, 44.42], [-3.01, 2.46, 45.03], [-2.48, 1.18, 43.01], [-6.02, 4.58, 42.96], [-5.47, 3.19, 40.98], [-3.02, 2.53, 41.0], [-2.48, 1.17, 39.03], [-6.02, 4.56, 39.03], [-5.47, 3.2, 37.06], [-3.03, 2.53, 37.06], [-2.48, 1.17, 35.08], [-6.02, 4.56, 35.08], [-5.47, 3.2, 33.11], [-3.03, 2.53, 33.11], [-2.46, 1.16, 31.16], [-6.01, 4.56, 31.14], [-5.43, 3.21, 29.18], [-3.01, 2.58, 29.15], [-0.57, 7.65, 27.61], [-6.03, 4.54, 27.15]], "relaxed_positions_A": [[-12.33, 9.11, 6.81], [-10.57, 10.07, 7.34], [-12.33, 12.12, 7.45], [-12.33, 7.15, 7.78], [-10.57, 8.09, 8.44], [-10.57, 10.56, 9.39], [-12.33, 11.51, 10.06], [-12.33, 6.64, 10.26], [-10.57, 8.55, 10.47], [-12.33, 9.51, 11.09], [-12.33, 11.94, 12.14], [-12.33, 6.13, 12.8], [-10.57, 8.03, 12.97], [-12.33, 9.94, 13.15], [-10.57, 10.89, 13.81], [-12.33, 6.55, 14.86], [-10.57, 7.51, 15.52], [-12.33, 9.41, 15.7], [-10.57, 11.31, 15.88], [-12.33, 12.27, 16.53], [-10.57, 7.93, 17.59], [-12.33, 8.88, 18.24], [-10.57, 10.78, 18.42], [-12.33, 12.69, 18.6], [-12.33, 6.88, 19.26], [-12.34, 9.3, 20.32], [-10.57, 10.28, 20.89], [-12.32, 12.18, 21.17], [-12.35, 7.29, 21.37], [-10.56, 8.23, 21.98], [-10.52, 10.7, 22.91], [-12.3, 11.67, 23.63], [-12.16, 6.6, 24.02], [-10.53, 8.78, 23.95], [-12.17, 9.82, 24.66], [-8.81, 9.11, 6.81], [-7.05, 10.07, 7.34], [-10.57, 5.35, 7.45], [-8.81, 7.15, 7.78], [-7.05, 8.09, 8.44], [-8.81, 3.8, 9.39], [-10.57, 4.75, 10.06], [-8.81, 6.64, 10.26], [-7.05, 8.55, 10.47], [-8.81, 9.51, 11.09], [-10.57, 5.18, 12.14], [-8.81, 6.13, 12.8], [-7.05, 8.03, 12.97], [-8.81, 9.94, 13.15], [-8.81, 4.12, 13.81], [-8.81, 6.55, 14.86], [-7.05, 7.51, 15.52], [-8.81, 9.41, 15.7], [-8.81, 4.54, 15.88], [-10.57, 5.5, 16.53], [-7.05, 7.93, 17.59], [-8.81, 8.88, 18.24], [-8.81, 4.02, 18.42], [-10.57, 5.92, 18.6], [-8.81, 6.88, 19.26], [-8.81, 9.31, 20.29], [-7.05, 10.27, 20.89], [-10.54, 5.4, 21.11], [-8.81, 7.28, 21.32], [-7.03, 8.24, 21.96], [-8.78, 3.93, 22.93], [-10.54, 4.9, 23.57], [-8.75, 6.69, 23.9], [-7.01, 8.73, 23.97], [-8.76, 9.68, 24.56], [-5.29, 9.11, 6.81], [-5.29, 3.3, 7.34], [-7.04, 5.35, 7.45], [-5.29, 7.15, 7.78], [-3.53, 8.09, 8.44], [-5.28, 3.8, 9.39], [-7.05, 4.75, 10.06], [-5.29, 6.64, 10.26], [-3.52, 8.55, 10.47], [-5.29, 9.51, 11.09], [-7.05, 5.18, 12.14], [-5.28, 6.13, 12.8], [-3.52, 8.03, 12.97], [-7.05, 3.17, 13.15], [-5.28, 4.12, 13.81], [-5.28, 6.55, 14.86], [-3.52, 7.51, 15.52], [-5.28, 9.41, 15.7], [-5.28, 4.54, 15.88], [-7.05, 5.5, 16.53], [-3.52, 7.93, 17.59], [-5.28, 8.88, 18.24], [-5.28, 4.02, 18.42], [-7.05, 5.92, 18.6], [-5.28, 6.88, 19.26], [-5.28, 9.31, 20.29], [-5.28, 3.5, 20.9], [-7.04, 5.41, 21.11], [-5.28, 7.28, 21.32], [-3.52, 8.24, 21.99], [-5.3, 3.95, 22.93], [-7.06, 4.91, 23.56], [-5.31, 6.71, 23.92], [-3.53, 8.74, 24.02], [-5.27, 9.71, 24.6], [-0.0, 2.34, 6.81], [-14.09, 10.07, 7.34], [0.0, 5.35, 7.45], [-0.0, 0.38, 7.78], [-14.1, 8.09, 8.44], [-14.09, 10.56, 9.39], [0.0, 4.75, 10.06], [-14.09, 13.4, 10.26], [-14.09, 8.55, 10.47], [-0.0, 2.75, 11.09], [0.0, 5.18, 12.14], [-14.09, 12.9, 12.8], [-14.09, 8.03, 12.97], [0.0, 3.17, 13.15], [-14.09, 10.89, 13.81], [-14.09, 13.32, 14.86], [-14.09, 7.51, 15.52], [0.0, 2.64, 15.7], [-14.09, 11.31, 15.88], [0.0, 5.5, 16.53], [-14.09, 7.93, 17.59], [0.0, 2.12, 18.24], [-14.09, 10.78, 18.42], [0.0, 5.92, 18.6], [0.0, 0.11, 19.26], [-0.01, 2.53, 20.34], [-14.09, 10.21, 21.04], [-0.02, 5.42, 21.16], [-0.0, 0.52, 21.4], [-14.09, 8.23, 22.03], [-14.1, 10.74, 23.05], [-0.02, 4.9, 23.63], [1.62, 6.64, 24.04], [-14.11, 8.87, 24.44], [-0.17, 3.1, 24.74], [-3.53, 2.34, 6.81], [-1.76, 3.3, 7.34], [-3.52, 5.35, 7.45], [-1.76, 7.15, 7.78], [-1.77, 1.32, 8.44], [-1.76, 3.8, 9.39], [-3.52, 4.75, 10.06], [-1.76, 6.64, 10.26], [-1.76, 1.79, 10.47], [-3.52, 2.75, 11.09], [-3.52, 5.18, 12.14], [-1.76, 6.13, 12.8], [-1.76, 1.27, 12.97], [-3.52, 3.17, 13.15], [-1.76, 4.12, 13.81], [-1.76, 6.55, 14.86], [0.0, 7.51, 15.52], [-3.52, 2.64, 15.7], [-1.76, 4.54, 15.88], [-3.52, 5.5, 16.53], [-1.76, 1.16, 17.59], [-3.52, 2.12, 18.24], [-1.76, 4.02, 18.42], [-3.52, 5.92, 18.6], [-1.76, 6.88, 19.26], [-3.52, 2.54, 20.3], [-1.76, 3.5, 20.93], [-3.54, 5.42, 21.12], [-1.76, 7.29, 21.34], [-1.79, 1.48, 22.04], [-1.8, 3.97, 22.94], [-3.55, 4.91, 23.57], [-1.86, 6.7, 24.0], [-1.8, 2.03, 24.08], [-3.57, 2.98, 24.6], [-7.43, 8.24, 44.49], [-5.12, 7.88, 45.1], [-4.59, 6.6, 43.08], [-8.13, 10.0, 43.03], [-7.58, 8.61, 41.05], [-5.13, 7.95, 41.07], [-4.59, 6.59, 39.1], [-8.13, 9.98, 39.1], [-7.59, 8.62, 37.13], [-5.14, 7.95, 37.12], [-4.59, 6.59, 35.15], [-8.13, 9.98, 35.15], [-7.59, 8.62, 33.18], [-5.14, 7.95, 33.18], [-4.55, 6.58, 31.24], [-8.13, 9.98, 31.23], [-7.57, 8.59, 29.3], [-5.13, 7.99, 29.25], [-4.43, 6.28, 27.76], [-8.13, 9.99, 27.37], [-11.31, 6.89, 44.49], [-8.99, 6.52, 45.1], [-8.46, 5.24, 43.08], [-12.01, 8.64, 43.03], [-11.46, 7.26, 41.05], [-9.01, 6.59, 41.07], [-8.47, 5.23, 39.1], [-12.01, 8.63, 39.1], [-11.46, 7.26, 37.13], [-9.01, 6.6, 37.12], [-8.47, 5.23, 35.15], [-12.01, 8.63, 35.15], [-11.46, 7.26, 33.18], [-9.01, 6.6, 33.18], [-8.44, 5.22, 31.25], [-12.05, 8.62, 31.22], [-11.53, 7.2, 29.3], [-9.03, 6.63, 29.31], [-8.31, 4.95, 27.84], [-11.84, 8.34, 27.2], [-13.42, 12.3, 44.49], [-11.11, 11.94, 45.1], [-10.58, 10.66, 43.08], [-0.03, 0.52, 43.03], [-13.57, 12.68, 41.05], [-11.12, 12.01, 41.07], [-10.58, 10.65, 39.1], [-0.03, 0.51, 39.1], [-13.57, 12.68, 37.13], [-11.13, 12.01, 37.12], [-10.58, 10.65, 35.15], [-0.03, 0.51, 35.15], [-13.57, 12.68, 33.18], [-11.13, 12.01, 33.18], [-10.6, 10.62, 31.23], [-0.03, 0.52, 31.2], [-13.67, 12.64, 29.23], [-11.21, 11.98, 29.25], [-10.49, 10.25, 27.79], [-0.01, 0.38, 27.17], [-1.44, 4.18, 44.49], [0.87, 3.82, 45.1], [-14.45, 9.3, 43.08], [-2.14, 5.93, 43.03], [-1.59, 4.55, 41.05], [0.86, 3.88, 41.07], [-14.46, 9.29, 39.1], [-2.14, 5.92, 39.1], [-1.6, 4.56, 37.13], [0.85, 3.89, 37.12], [-14.46, 9.29, 35.15], [-2.14, 5.92, 35.15], [-1.6, 4.56, 33.18], [0.85, 3.89, 33.18], [-14.52, 9.36, 31.13], [-2.14, 5.92, 31.2], [-1.48, 4.57, 29.24], [0.84, 3.87, 29.11], [-14.09, 8.41, 25.91], [-2.14, 5.88, 27.2], [-5.32, 2.83, 44.49], [-3.0, 2.46, 45.1], [-2.48, 1.18, 43.08], [-6.02, 4.58, 43.03], [-5.47, 3.2, 41.05], [-3.02, 2.53, 41.07], [-2.48, 1.17, 39.1], [-6.02, 4.57, 39.1], [-5.47, 3.2, 37.13], [-3.02, 2.54, 37.12], [-2.48, 1.17, 35.15], [-6.02, 4.57, 35.15], [-5.47, 3.2, 33.18], [-3.02, 2.54, 33.18], [-2.46, 1.17, 31.21], [-5.99, 4.56, 31.21], [-5.42, 3.22, 29.23], [-2.99, 2.57, 29.19], [-0.56, 7.67, 27.58], [-6.02, 4.55, 27.21]], "largest_force_eV_per_A": 0.036}, "notes_on_the_results": {"warnings": ["The joined cell has rearranged, moving an atom of Be in BeTe by 1.6 Å, and another search could end elsewhere."]}, "run_times": ["structure search with the learned potential PET-MAD and D3 (275 atoms): 551 s on 16 vCPUs (AMD EPYC).", "r²SCAN+rVV10 potentials and edges of a bulk crystal in our DFT code, 2 runs (2 to 5 atoms): 4 to 5 s each on 16 vCPUs (AMD EPYC).", "HSE06 band edges of a bulk crystal in our DFT code, 2 runs (2 to 5 atoms): 5 to 6 s each on 16 vCPUs (AMD EPYC, Intel Xeon).", "r²SCAN+rVV10 relaxation of a slab in our DFT code, 3 runs (100 to 275 atoms): 51 to 1,119 s each on 16 vCPUs (AMD EPYC).", "r²SCAN+rVV10 single point of a slab in our DFT code, 3 runs (100 to 275 atoms): 60 to 826 s each on 16 vCPUs (AMD EPYC)."]}